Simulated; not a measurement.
{"material": "amorphous As₂₇S₃₉.₄Se₃₃.₆", "family": "chalcogenide glasses", "design": {"Ge": 0, "As": 27, "Sb": 0, "Si": 0, "Ga": 0, "chalcogens": {"S": 54, "Se": 46}}, "nominal_atomic_percent": {"As": 27, "S": 39.42, "Se": 33.58}, "method": "One small cell of this glass, which a learned potential quenched from the melt. r²SCAN-D3 in the DFT code relaxed the atoms without spin, in a cell whose volume the potential had set, and HSE06 was run on the result. A gap lies between a cell's highest filled and lowest empty levels at Γ. The gap without tail states leaves about four orbitals per hundred atoms out of each band. The formation energy is from the elements' crystals, with no correction. The quench is many orders of magnitude faster than any real melt's, and the glass has no hydrogen or pores, so a deposited film may be denser or lighter. This composition may crystallise or unmix when it is really melted. In tests r²SCAN-D3 lowered the potential's resting cells by 20 to 75 meV/atom, so the potential's structures are approximate.", "check_against_measurements": "None of these values has been checked against measurements.", "atoms_in_the_cell": {"As": 22, "S": 32, "Se": 27}, "shows_crystalline_order": false, "formation_energy_ev_per_atom": 0.004, "r2scan_gap_ev": 1.269, "r2scan_gap_without_tail_states_ev": 1.863, "hse06_gap_ev": 1.977, "hse06_gap_without_tail_states_ev": 2.488, "relaxation": {"converged": true, "steps": 38, "energy_change_ev": -3.395, "largest_force_left_ev_per_angstrom": 0.061}, "structure_from_the_learned_potential": {"cubic_cell_side_angstrom": 13.283, "positions_angstrom": {"As": [[6.0, 2.735, 13.193], [12.615, 3.398, 11.938], [9.341, 4.166, 12.515], [9.047, 12.835, 0.028], [13.075, 9.484, 4.519], [8.22, 10.198, 11.682], [12.7, 7.049, 2.499], [3.022, 2.977, 6.28], [3.423, 0.599, 8.688], [2.555, 3.945, 0.691], [4.536, 10.682, 7.8], [4.983, 8.844, 11.656], [7.031, 4.394, 6.704], [0.48, 6.284, 10.417], [11.983, 8.987, 10.172], [9.472, 8.916, 7.973], [8.123, 9.306, 1.971], [2.668, 11.186, 11.091], [4.008, 12.481, 1.84], [0.745, 12.847, 6.44], [9.681, 2.211, 7.378], [9.267, 1.934, 4.881]], "S": [[8.766, 7.761, 3.532], [12.116, 12.704, 1.656], [5.937, 8.522, 1.695], [3.546, 7.32, 10.704], [5.901, 7.454, 13.272], [7.854, 5.355, 11.243], [3.768, 13.05, 11.919], [13.08, 7.622, 8.711], [12.142, 4.7, 10.14], [4.972, 0.301, 10.368], [1.178, 2.264, 11.182], [6.355, 9.818, 6.727], [9.28, 7.981, 0.51], [10.637, 4.258, 6.992], [2.53, 6.139, 7.584], [0.548, 11.688, 11.728], [3.964, 10.046, 4.462], [0.624, 11.309, 8.133], [13.073, 2.224, 3.063], [12.437, 7.323, 4.738], [2.408, 0.706, 1.233], [11.434, 1.56, 11.227], [12.408, 1.414, 1.327], [9.646, 6.652, 2.051], [8.011, 0.081, 5.281], [3.869, 2.803, 8.373], [3.47, 5.229, 6.026], [2.955, 10.013, 6.263], [0.806, 3.322, 6.702], [7.192, 11.521, 0.0], [7.588, 2.653, 8.02], [9.893, 8.062, 10.031]], "Se": [[9.916, 12.613, 2.287], [7.117, 8.409, 8.231], [4.793, 3.964, 1.578], [4.323, 7.057, 8.652], [11.797, 12.792, 5.456], [11.112, 10.552, 5.452], [9.371, 2.237, 10.995], [5.911, 4.392, 11.372], [4.827, 12.931, 6.984], [13.114, 12.567, 9.781], [7.57, 3.602, 4.472], [1.874, 6.855, 2.645], [2.904, 3.567, 11.588], [12.78, 7.753, 12.079], [7.127, 13.072, 3.27], [3.219, 9.817, 12.964], [4.893, 0.568, 3.578], [9.572, 11.326, 8.447], [12.525, 9.439, 2.157], [2.309, 6.335, 0.415], [0.2, 1.502, 7.814], [10.366, 11.064, 12.329], [2.514, 11.134, 3.203], [9.033, 5.708, 7.249], [7.772, 11.75, 9.84], [8.026, 3.305, 1.046], [1.92, 1.46, 3.259]]}}, "structure_relaxed_by_dft": {"cubic_cell_side_angstrom": 13.283, "positions_angstrom": {"As": [[5.814, 2.379, 13.245], [12.904, 3.532, 11.585], [9.332, 3.896, 12.842], [9.445, 12.78, 13.037], [13.03, 9.4, 4.476], [7.8, 10.538, 11.541], [12.445, 6.723, 2.876], [3.416, 3.562, 6.341], [3.342, 0.856, 8.674], [2.64, 3.886, 0.777], [4.714, 11.18, 7.431], [4.864, 8.625, 12.379], [6.998, 4.221, 6.616], [0.384, 6.584, 10.432], [11.504, 8.992, 10.32], [9.305, 9.059, 7.753], [8.45, 9.192, 2.258], [2.816, 11.06, 10.841], [4.0, 12.335, 1.875], [0.886, 13.03, 6.154], [9.73, 2.077, 7.232], [9.33, 1.806, 4.804]], "S": [[8.457, 7.447, 3.76], [12.255, 12.789, 1.293], [6.124, 9.627, 1.977], [4.37, 6.52, 11.614], [5.188, 7.968, 1.244], [7.639, 5.147, 12.097], [3.724, 12.973, 11.719], [12.866, 7.908, 8.788], [12.766, 4.628, 9.636], [4.972, 0.325, 10.218], [1.356, 2.101, 11.358], [6.406, 10.418, 6.158], [8.793, 7.598, 0.732], [10.499, 4.198, 6.642], [2.984, 6.616, 8.328], [0.563, 11.29, 11.153], [3.458, 9.699, 4.387], [0.711, 11.542, 7.836], [13.192, 2.142, 3.129], [12.381, 7.306, 5.078], [2.6, 0.807, 1.45], [11.507, 1.763, 11.25], [12.736, 1.522, 1.293], [8.332, 6.101, 2.173], [8.119, 13.188, 5.247], [3.686, 3.118, 8.502], [3.528, 5.899, 6.541], [3.021, 10.004, 6.339], [1.108, 3.321, 6.017], [7.231, 12.302, 12.939], [7.632, 2.452, 7.851], [9.398, 8.142, 9.82]], "Se": [[10.157, 12.785, 2.083], [6.882, 8.875, 7.683], [4.979, 4.174, 1.333], [4.973, 6.641, 9.523], [11.974, 12.749, 4.993], [11.189, 10.607, 5.485], [9.591, 2.691, 10.76], [6.378, 3.581, 11.217], [4.509, 0.186, 6.643], [13.095, 12.642, 9.602], [7.605, 3.45, 4.447], [1.579, 6.46, 3.007], [2.868, 3.67, 11.654], [12.029, 7.405, 12.054], [7.406, 12.546, 3.287], [2.707, 9.665, 12.779], [5.432, 0.591, 3.067], [9.823, 11.359, 8.285], [12.283, 9.04, 2.197], [2.033, 6.228, 0.718], [0.431, 1.804, 7.446], [9.911, 10.356, 12.688], [2.347, 11.292, 3.311], [8.908, 5.533, 7.28], [8.159, 12.143, 9.729], [8.048, 2.324, 0.895], [2.198, 1.717, 3.443]]}}, "run_times": ["a learned potential's quench at 0.5 K/ps in LAMMPS, 4 melts to a run, 4 runs (399 to 401 atoms): 7,121 to 7,995 s each on 4 vCPUs (AMD EPYC).", "a learned potential's quench of 6 small cells in LAMMPS (81 atoms): 331 s on 4 vCPUs (AMD EPYC).", "r²SCAN-D3 relaxation, 6 runs (81 to 82 atoms): 216 to 440 s each on 16 vCPUs (AMD EPYC, Intel Xeon).", "r²SCAN-D3 single point, 6 runs (81 to 82 atoms): 10 to 18 s each on 16 vCPUs (AMD EPYC).", "HSE06 single point, 6 runs (81 to 82 atoms): 22 to 48 s each on 16 vCPUs (AMD EPYC, Intel Xeon)."]}